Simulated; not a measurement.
{"title": "Ordered monolayers of R–COOH (R = octadecyl) on bare α-Al₂O₃(1-102)", "method": "Plane-wave PAW DFT in VASP 6.6.1, at 0 K with no vibrations. rev-vdW-DF2 relaxed the structures, and r²SCAN+rVV10, optB88-vdW and BEEF-vdW are single points on those. The three vdW-DFs use VASP's recommended PAW datasets at 500 eV, and r²SCAN+rVV10 harder ones at 600 eV. The single points have real-space projectors, a dipole correction and on a metal a finer mesh of k-points than the relaxations. Smearing is Gaussian, of 0.15 eV on a metal and otherwise 0.03, and energies are extrapolated to none. At each density, rigid molecules with extended chains were packed from random starts, the learned potential PET-MAD-S with D3 relaxed and varied the best of those, and DFT relaxed the lowest few. The free molecule is the lowest of up to four conformers, with its chain extended. A second search on the potential began from the lowest arrangements of the heads and their protons that it had found with ethyl tails.", "known_errors": "This kind of calculation missed our marks against measured monolayers, each of which was compared at its measured density, or else at the one with the lowest energy per molecule. For 33 layers the change of work function was off by 0.5 to 0.6 eV (69 to 87%, by the functional), mostly too negative, which is about as poor as guessing one value. Only 8 of those were measured from a clean face, and there rev-vdW-DF2 was off by 0.4 eV (56%). The tilts of 22 were off by 23° (109%), mostly too large. The thicknesses of 13 were off by 18%, and the densities of 18 by 19%, both mostly too small. The energies are unchecked. A second, harder search of 55 random layers found a packing over 0.1 eV lower for 3 of them, by up to 0.3 eV (16%). It moved their changes of work function, which depend strongly on the packing, by about 0.14 eV (12%) on average, and by up to 1.6 eV. Finer k-points moved 16 layers' energies by at most 0.02 eV (0.3% on average). The layer is a perfect crystal with at most three molecules in its cell, on a flat face. So small a cell can space the heads unevenly, which overstates a layer's crowding. A real layer has disordered chains, domains and pinholes, and may rebuild the face, as thiolates do on Cu, Ag and Au by binding adatoms. The search started from the stated form of the head, with acidic protons free to move, so another form may be lower. No barrier to forming the layer, or to its falling apart, was calculated. The energies leave out the entropy that a gas loses on binding, and any solvent, so they don't by themselves say which density forms. ", "face": {"name": "bare α-Al₂O₃(1-102)", "made": "The slab was cut from the bulk crystal, with 3 layers of five planes, of which the lowest is held. Its back is bare and relaxed. It keeps the lattice constants of r²SCAN+rVV10, and was relaxed again in each layer's own cell."}, "molecule": {"formula": "C₁₉H₃₈O₂", "smiles": "OC(=O)CCCCCCCCCCCCCCCCCC", "R": "octadecyl"}, "equation": "R–COOH → RCOO* + H*", "notation": "* marks what is on the face, and a negative energy is downhill from the clean face and the gas. The H* is on one of the face's anions. A tilt is from the face's normal, and the thickness runs from the clean face's highest atom to each molecule's highest, both other than H, and is averaged over the cell's molecules. The change of work function is that of the vacuum level over the face, against that under the slab. It leaves out band bending.", "layers": [{"molecules_per_nm²": 4.11, "area_per_molecule_Å²": 24.3, "molecules_in_the_cell": 1, "k_points": "4×3", "energy_of_the_equation_per_molecule_eV": {"rev-vdW-DF2": -4.47, "r²SCAN+rVV10": -4.78, "optB88-vdW": -5.24, "BEEF-vdW": -3.66}, "energy_per_area_in_rev-vdW-DF2_eV_per_nm²": -18.3, "change_of_work_function_eV": {"rev-vdW-DF2": -1.38, "r²SCAN+rVV10": -1.37, "optB88-vdW": -1.38, "BEEF-vdW": -1.29}, "tilt_of_each_tail_degrees": [46], "thickness_Å": 17.7, "gauche_bonds_within_the_cell's_tails": 0, "each_molecule's_bonds_to_the_face_Å": ["O–Al 1.92, O–Al 1.92"], "packings_relaxed_with_the_potential": 232, "DFT's_other_packings_above_it_eV_per_molecule": [0.06, 0.07]}, {"molecules_per_nm²": 2.74, "area_per_molecule_Å²": 36.5, "molecules_in_the_cell": 2, "k_points": "1×3", "energy_of_the_equation_per_molecule_eV": {"rev-vdW-DF2": -4.24, "r²SCAN+rVV10": -4.5, "optB88-vdW": -4.97, "BEEF-vdW": -3.63}, "energy_per_area_in_rev-vdW-DF2_eV_per_nm²": -11.6, "change_of_work_function_eV": {"rev-vdW-DF2": -1.07, "r²SCAN+rVV10": -1.06, "optB88-vdW": -1.07, "BEEF-vdW": -1.01}, "tilt_of_each_tail_degrees": [64, 59], "thickness_Å": 13.3, "gauche_bonds_within_the_cell's_tails": 0, "each_molecule's_bonds_to_the_face_Å": ["O–Al 1.90, O–Al 1.93", "O–Al 1.90, O–Al 1.92"], "packings_relaxed_with_the_potential": 480, "DFT's_other_packings_above_it_eV_per_molecule": [0.01, 0.01]}], "between_the_densities": {"molecules_per_nm²_with_the_lowest_energy_per_molecule": {"rev-vdW-DF2": 4.11, "r²SCAN+rVV10": 4.11, "optB88-vdW": 4.11, "BEEF-vdW": 4.11}, "one_density_is_within_0.05_eV_of_the_lowest_in_every_method": true, "energy_of_each_added_molecule_eV": {"from 2.74 to 4.11 per nm²": {"rev-vdW-DF2": -4.9, "r²SCAN+rVV10": -5.3, "optB88-vdW": -5.8, "BEEF-vdW": -3.7}}, "note": "An added molecule's energy is a small difference between two layers, which magnifies their errors several times."}, "structure_of_one_layer": {"molecules_per_nm²": 4.11, "cell_Å": [[4.185, -2.254, 0.0], [2.429, 4.509, 0.0], [0.0, 0.0, 54.0]], "atoms_Å": ["O 1.94 0.21 1.00 held", "O 2.41 2.87 1.00 held", "Al 1.07 1.70 1.41 held", "Al 4.14 2.96 1.41 held", "O 4.37 1.15 1.92 held", "O 3.61 -1.35 1.92 held", "Al 2.88 0.31 2.69 held", "Al 6.16 1.46 2.69 held", "O 1.77 1.75 3.13 held", "O 3.79 3.58 3.13 held", "O 5.49 1.72 4.42", "O 3.47 -0.10 4.43", "Al 4.41 3.18 4.82", "Al 5.29 -0.20 4.82", "O 1.23 0.35 5.55", "O 2.91 2.35 5.54", "Al 2.17 4.02 6.26", "Al 3.03 0.64 6.26", "O 2.83 -1.29 6.62", "O 4.85 0.55 6.60", "O 2.39 0.93 7.96", "O 2.75 3.57 7.98", "Al 5.46 0.11 8.29", "Al 2.15 -1.03 8.37", "O 4.73 1.75 9.15", "O 4.00 -0.74 9.03", "Al 3.21 0.86 9.80", "Al 2.39 4.34 9.83", "O 2.21 2.41 10.22", "O 1.73 -0.23 10.06", "O -0.24 2.58 11.49", "C -0.80 1.52 12.01", "O -0.60 0.34 11.58", "C -1.66 1.78 13.22", "C -2.66 0.71 13.63", "C -3.46 1.20 14.84", "C -4.51 0.22 15.36", "C -5.27 0.76 16.57", "C -6.31 -0.21 17.13", "C -7.06 0.34 18.34", "C -8.10 -0.63 18.91", "C -8.85 -0.07 20.12", "C -9.90 -1.04 20.68", "C -10.65 -0.49 21.89", "C -11.69 -1.46 22.45", "C -12.44 -0.91 23.66", "C -13.48 -1.87 24.23", "C -14.21 -1.32 25.45", "C -15.25 -2.29 26.03", "C -15.96 -1.74 27.26", "C -16.99 -2.72 27.84", "H -2.17 2.74 13.03", "H -0.95 1.99 14.05", "H -2.14 -0.24 13.85", "H -3.34 0.50 12.78", "H -3.95 2.15 14.58", "H -2.76 1.44 15.67", "H -5.23 -0.01 14.54", "H -4.03 -0.74 15.62", "H -5.77 1.71 16.30", "H -4.54 1.02 17.37", "H -5.81 -1.16 17.41", "H -7.04 -0.48 16.34", "H -6.33 0.60 19.14", "H -7.55 1.29 18.07", "H -8.83 -0.89 18.11", "H -7.61 -1.58 19.18", "H -8.13 0.18 20.92", "H -9.34 0.88 19.84", "H -9.41 -1.99 20.95", "H -10.62 -1.29 19.88", "H -9.92 -0.23 22.68", "H -11.14 0.46 21.62", "H -11.20 -2.41 22.72", "H -12.42 -1.71 21.65", "H -11.71 -0.65 24.46", "H -12.93 0.05 23.39", "H -12.98 -2.83 24.50", "H -14.21 -2.13 23.44", "H -13.47 -1.07 26.24", "H -14.71 -0.37 25.18", "H -16.00 -2.53 25.25", "H -14.75 -3.24 26.28", "H -15.21 -1.49 28.04", "H -16.46 -0.79 27.01", "H -17.51 -2.29 28.71", "H -16.51 -3.66 28.15", "H -17.75 -2.97 27.09", "H 1.46 2.28 10.85"]}, "run_times": ["rev-vdW-DF2 relaxation of a molecule in VASP, with the learned potential PET-MAD-S choosing the steps, 2 runs (59 atoms): 527 to 528 s each on 32 vCPUs (AMD EPYC).", "single points of a molecule in VASP, in rev-vdW-DF2, optB88-vdW, BEEF-vdW (59 atoms): 360 s on 32 vCPUs (Intel Xeon).", "single points of a molecule in VASP, in r²SCAN+rVV10 (59 atoms): 431 s on 32 vCPUs (AMD EPYC).", "search over packings with the learned potential PET-MAD-S and D3, 6 runs (41 to 89 atoms): 157 to 478 s each on 16 vCPUs (AMD EPYC, Intel Xeon).", "rev-vdW-DF2 relaxation in VASP, with the learned potential PET-MAD-S choosing the steps, 9 runs (89 to 208 atoms): 472 to 3,150 s each on 32 vCPUs (AMD EPYC, Intel Xeon).", "rev-vdW-DF2 relaxation in VASP, with the learned potential PET-MAD-S choosing the steps, 2 runs (30 atoms): 510 to 643 s each on 16 vCPUs (AMD EPYC).", "single points in VASP, in rev-vdW-DF2, optB88-vdW, BEEF-vdW, 3 runs (89 to 208 atoms): 327 to 2,184 s each on 32 vCPUs (AMD EPYC, Intel Xeon).", "single points in VASP, in r²SCAN+rVV10, 4 runs (30 to 208 atoms): 290 to 2,792 s each on 32 vCPUs (AMD EPYC).", "single points in VASP, in rev-vdW-DF2, with spin, 2 runs (89 to 208 atoms): 326 to 1,427 s each on 32 vCPUs (AMD EPYC).", "single points in VASP, in rev-vdW-DF2, optB88-vdW, BEEF-vdW (30 atoms): 528 s on 16 vCPUs (AMD EPYC).", "search over packings with the learned potential PET-MAD-S and D3, 6 runs (112 to 208 atoms): 834 to 2,809 s each on 32 vCPUs (AMD EPYC, Intel Xeon)."]}